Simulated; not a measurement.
{"series": "The (110) films of Rh (fcc)", "what_changes": "the thickness", "about": "These values are gathered from the members' own records, and the series may have further members that aren't given here. A pair of members is compared in the methods that have both. The methods disagree on it if two put it in opposite orders, each by more than any stated margin, and it's otherwise too close to tell if one is within that margin. Signs are counted likewise. A percentage is null where the mean size is within the margin. Agreement between methods doesn't show that they're right.", "quantities": [{"quantity": "the ballistic conductance per area along [1-10], in 1/(fΩ m²)", "methods_and_checks": ["Plane-wave DFT in VASP, for perfect, free-standing cuts through the crystal, relaxed in r²SCAN in their shortest repeat, and scaled to each other method's lattice. PBEsol+SOC has spin–orbit coupling. Sizes are nominal. The ballistic conductance counts the open channels at 300 K, and isn't a resistivity. It hasn't been checked against measurements."], "members": [{"member": "0.27 nm, of Rh2", "r²SCAN": 2.01, "PBEsol": 2.04, "RPBE": 1.97, "PBEsol+SOC": 2.02}, {"member": "0.40 nm, of Rh3", "note": "It has moments in r²SCAN, unlike the bulk in these runs. r²SCAN tends to overestimate a metal's moments, so they may be too large or spurious. The methods differ by over half on the largest moment, which is part of their spread. PBEsol's state has some spin, which PBEsol+SOC leaves out, so their difference needn't have the size, or even the sign, of spin–orbit coupling's own effect.", "r²SCAN": 1.93, "PBEsol": 1.8, "RPBE": 1.69, "PBEsol+SOC": 1.65}, {"member": "0.67 nm, of Rh5", "note": "It has moments in r²SCAN, unlike the bulk in these runs. r²SCAN tends to overestimate a metal's moments, so they may be too large or spurious. The methods differ by over half on the largest moment, which is part of their spread.", "r²SCAN": 1.51, "PBEsol": 1.83, "RPBE": 1.69, "PBEsol+SOC": 1.72}, {"member": "0.94 nm, of Rh7", "note": "It has moments in r²SCAN, unlike the bulk in these runs. r²SCAN tends to overestimate a metal's moments, so they may be too large or spurious. The methods differ by over half on the largest moment, which is part of their spread. In r²SCAN two starts ended in different states of the spins, and this is the lowest that we found.", "r²SCAN": 1.76, "PBEsol": 1.85, "RPBE": 1.79, "PBEsol+SOC": 1.7}, {"member": "1.21 nm, of Rh9", "note": "It has moments in r²SCAN, unlike the bulk in these runs. r²SCAN tends to overestimate a metal's moments, so they may be too large or spurious. The methods differ by over half on the largest moment, which is part of their spread.", "r²SCAN": 1.67, "PBEsol": 1.76, "RPBE": 1.68, "PBEsol+SOC": 1.65}, {"member": "1.35 nm, of Rh10", "note": "It has moments in r²SCAN, unlike the bulk in these runs. r²SCAN tends to overestimate a metal's moments, so they may be too large or spurious. The methods differ by over half on the largest moment, which is part of their spread.", "r²SCAN": 1.53, "PBEsol": 1.67, "RPBE": 1.62, "PBEsol+SOC": 1.58}, {"member": "1.75 nm, of Rh13", "note": "It has moments in r²SCAN, unlike the bulk in these runs. r²SCAN tends to overestimate a metal's moments, so they may be too large or spurious. The methods differ by over half on the largest moment, which is part of their spread.", "r²SCAN": 1.51, "PBEsol": 1.68, "RPBE": 1.61, "PBEsol+SOC": 1.59}, {"member": "2.29 nm, of Rh17", "note": "It has moments in r²SCAN, unlike the bulk in these runs. r²SCAN tends to overestimate a metal's moments, so they may be too large or spurious. The methods differ by over half on the largest moment, which is part of their spread.", "r²SCAN": 1.76, "PBEsol": 1.79, "RPBE": 1.72, "PBEsol+SOC": 1.64}, {"member": "2.96 nm, of Rh22", "note": "It has moments in r²SCAN, unlike the bulk in these runs. r²SCAN tends to overestimate a metal's moments, so they may be too large or spurious. The methods differ by over half on the largest moment, which is part of their spread.", "r²SCAN": 1.78, "PBEsol": 1.76, "RPBE": 1.7, "PBEsol+SOC": 1.64}, {"member": "4.04 nm, of Rh30", "note": "It has moments in r²SCAN, unlike the bulk in these runs. r²SCAN tends to overestimate a metal's moments, so they may be too large or spurious. The methods differ by over half on the largest moment, which is part of their spread.", "r²SCAN": 1.79, "PBEsol": 1.78, "RPBE": 1.74, "PBEsol+SOC": 1.67}], "agreement": {"margin": 0.07, "all methods": {"on_each_member's_sign": {"agree": 10, "disagree": 0}, "on_each_pair's_order": {"agree": 13, "disagree": 3, "too_close_to_tell": 29}}, "PBEsol against r²SCAN": {"on_each_member's_sign": {"agree": 10, "disagree": 0}, "on_each_pair's_order": {"agree": 22, "disagree": 0, "too_close_to_tell": 23}, "mean_difference": 0.071, "mean_absolute_difference_as_percent_of_the_mean_size": 6.0, "mean_absolute_difference_in_changes_between_members_as_percent_of_their_mean_size": 70.2}, "RPBE against r²SCAN": {"on_each_member's_sign": {"agree": 10, "disagree": 0}, "on_each_pair's_order": {"agree": 20, "disagree": 1, "too_close_to_tell": 24}, "mean_difference": -0.004, "mean_absolute_difference_as_percent_of_the_mean_size": 5.0, "mean_absolute_difference_in_changes_between_members_as_percent_of_their_mean_size": 66.2}, "PBEsol+SOC against r²SCAN": {"on_each_member's_sign": {"agree": 10, "disagree": 0}, "on_each_pair's_order": {"agree": 13, "disagree": 2, "too_close_to_tell": 30}, "mean_difference": -0.039, "mean_absolute_difference_as_percent_of_the_mean_size": 6.3, "mean_absolute_difference_in_changes_between_members_as_percent_of_their_mean_size": 79.7}}}, {"quantity": "the ballistic conductance per area along [001], in 1/(fΩ m²)", "methods_and_checks": ["Plane-wave DFT in VASP, for perfect, free-standing cuts through the crystal, relaxed in r²SCAN in their shortest repeat, and scaled to each other method's lattice. PBEsol+SOC has spin–orbit coupling. Sizes are nominal. The ballistic conductance counts the open channels at 300 K, and isn't a resistivity. It hasn't been checked against measurements."], "members": [{"member": "0.27 nm, of Rh2", "r²SCAN": 1.45, "PBEsol": 1.45, "RPBE": 1.42, "PBEsol+SOC": 1.38}, {"member": "0.40 nm, of Rh3", "note": "It has moments in r²SCAN, unlike the bulk in these runs. r²SCAN tends to overestimate a metal's moments, so they may be too large or spurious. The methods differ by over half on the largest moment, which is part of their spread. PBEsol's state has some spin, which PBEsol+SOC leaves out, so their difference needn't have the size, or even the sign, of spin–orbit coupling's own effect.", "r²SCAN": 1.52, "PBEsol": 1.45, "RPBE": 1.34, "PBEsol+SOC": 1.24}, {"member": "0.67 nm, of Rh5", "note": "It has moments in r²SCAN, unlike the bulk in these runs. r²SCAN tends to overestimate a metal's moments, so they may be too large or spurious. The methods differ by over half on the largest moment, which is part of their spread.", "r²SCAN": 1.51, "PBEsol": 1.56, "RPBE": 1.52, "PBEsol+SOC": 1.39}, {"member": "0.94 nm, of Rh7", "note": "It has moments in r²SCAN, unlike the bulk in these runs. r²SCAN tends to overestimate a metal's moments, so they may be too large or spurious. The methods differ by over half on the largest moment, which is part of their spread. In r²SCAN two starts ended in different states of the spins, and this is the lowest that we found.", "r²SCAN": 1.52, "PBEsol": 1.58, "RPBE": 1.54, "PBEsol+SOC": 1.46}, {"member": "1.21 nm, of Rh9", "note": "It has moments in r²SCAN, unlike the bulk in these runs. r²SCAN tends to overestimate a metal's moments, so they may be too large or spurious. The methods differ by over half on the largest moment, which is part of their spread.", "r²SCAN": 1.45, "PBEsol": 1.62, "RPBE": 1.59, "PBEsol+SOC": 1.42}, {"member": "1.35 nm, of Rh10", "note": "It has moments in r²SCAN, unlike the bulk in these runs. r²SCAN tends to overestimate a metal's moments, so they may be too large or spurious. The methods differ by over half on the largest moment, which is part of their spread.", "r²SCAN": 1.17, "PBEsol": 1.4, "RPBE": 1.36, "PBEsol+SOC": 1.31}, {"member": "1.75 nm, of Rh13", "note": "It has moments in r²SCAN, unlike the bulk in these runs. r²SCAN tends to overestimate a metal's moments, so they may be too large or spurious. The methods differ by over half on the largest moment, which is part of their spread.", "r²SCAN": 1.13, "PBEsol": 1.44, "RPBE": 1.41, "PBEsol+SOC": 1.28}, {"member": "2.29 nm, of Rh17", "note": "It has moments in r²SCAN, unlike the bulk in these runs. r²SCAN tends to overestimate a metal's moments, so they may be too large or spurious. The methods differ by over half on the largest moment, which is part of their spread.", "r²SCAN": 1.58, "PBEsol": 1.55, "RPBE": 1.5, "PBEsol+SOC": 1.35}, {"member": "2.96 nm, of Rh22", "note": "It has moments in r²SCAN, unlike the bulk in these runs. r²SCAN tends to overestimate a metal's moments, so they may be too large or spurious. The methods differ by over half on the largest moment, which is part of their spread.", "r²SCAN": 1.54, "PBEsol": 1.53, "RPBE": 1.49, "PBEsol+SOC": 1.36}, {"member": "4.04 nm, of Rh30", "note": "It has moments in r²SCAN, unlike the bulk in these runs. r²SCAN tends to overestimate a metal's moments, so they may be too large or spurious. The methods differ by over half on the largest moment, which is part of their spread.", "r²SCAN": 1.56, "PBEsol": 1.54, "RPBE": 1.5, "PBEsol+SOC": 1.37}], "agreement": {"margin": 0.07, "all methods": {"on_each_member's_sign": {"agree": 10, "disagree": 0}, "on_each_pair's_order": {"agree": 8, "disagree": 3, "too_close_to_tell": 34}}, "PBEsol against r²SCAN": {"on_each_member's_sign": {"agree": 10, "disagree": 0}, "on_each_pair's_order": {"agree": 15, "disagree": 2, "too_close_to_tell": 28}, "mean_difference": 0.069, "mean_absolute_difference_as_percent_of_the_mean_size": 6.6, "mean_absolute_difference_in_changes_between_members_as_percent_of_their_mean_size": 86.6}, "RPBE against r²SCAN": {"on_each_member's_sign": {"agree": 10, "disagree": 0}, "on_each_pair's_order": {"agree": 14, "disagree": 3, "too_close_to_tell": 28}, "mean_difference": 0.024, "mean_absolute_difference_as_percent_of_the_mean_size": 7.2, "mean_absolute_difference_in_changes_between_members_as_percent_of_their_mean_size": 97.7}, "PBEsol+SOC against r²SCAN": {"on_each_member's_sign": {"agree": 10, "disagree": 0}, "on_each_pair's_order": {"agree": 9, "disagree": 0, "too_close_to_tell": 36}, "mean_difference": -0.087, "mean_absolute_difference_as_percent_of_the_mean_size": 10.0, "mean_absolute_difference_in_changes_between_members_as_percent_of_their_mean_size": 103.0}}}, {"quantity": "the excess energy over the bulk and any surplus element, for the nominal surface, as a mean of both faces, in J/m²", "methods_and_checks": ["Plane-wave DFT in VASP, for perfect, free-standing cuts through the crystal, relaxed in r²SCAN in their shortest repeat, and scaled to each other method's lattice. PBEsol+SOC has spin–orbit coupling. Sizes are nominal. The ballistic conductance counts the open channels at 300 K, and isn't a resistivity. It hasn't been checked against measurements."], "members": [{"member": "0.27 nm, of Rh2", "r²SCAN": 2.13, "PBEsol": 2.36, "RPBE": 1.71}, {"member": "0.40 nm, of Rh3", "note": "It has moments in r²SCAN, unlike the bulk in these runs. r²SCAN tends to overestimate a metal's moments, so they may be too large or spurious. The methods differ by over half on the largest moment, which is part of their spread. PBEsol's state has some spin, which PBEsol+SOC leaves out, so their difference needn't have the size, or even the sign, of spin–orbit coupling's own effect.", "r²SCAN": 2.53, "PBEsol": 2.81, "RPBE": 2.08}, {"member": "0.67 nm, of Rh5", "note": "It has moments in r²SCAN, unlike the bulk in these runs. r²SCAN tends to overestimate a metal's moments, so they may be too large or spurious. The methods differ by over half on the largest moment, which is part of their spread.", "r²SCAN": 2.54, "PBEsol": 2.84, "RPBE": 2.11}, {"member": "0.94 nm, of Rh7", "note": "It has moments in r²SCAN, unlike the bulk in these runs. r²SCAN tends to overestimate a metal's moments, so they may be too large or spurious. The methods differ by over half on the largest moment, which is part of their spread. In r²SCAN two starts ended in different states of the spins, and this is the lowest that we found.", "r²SCAN": 2.62, "PBEsol": 2.88, "RPBE": 2.15}, {"member": "1.21 nm, of Rh9", "note": "It has moments in r²SCAN, unlike the bulk in these runs. r²SCAN tends to overestimate a metal's moments, so they may be too large or spurious. The methods differ by over half on the largest moment, which is part of their spread.", "r²SCAN": 2.59, "PBEsol": 2.86, "RPBE": 2.13}, {"member": "1.35 nm, of Rh10", "note": "It has moments in r²SCAN, unlike the bulk in these runs. r²SCAN tends to overestimate a metal's moments, so they may be too large or spurious. The methods differ by over half on the largest moment, which is part of their spread.", "r²SCAN": 2.59, "PBEsol": 2.85, "RPBE": 2.12}, {"member": "1.75 nm, of Rh13", "note": "It has moments in r²SCAN, unlike the bulk in these runs. r²SCAN tends to overestimate a metal's moments, so they may be too large or spurious. The methods differ by over half on the largest moment, which is part of their spread.", "r²SCAN": 2.58, "PBEsol": 2.85, "RPBE": 2.12}, {"member": "2.29 nm, of Rh17", "note": "It has moments in r²SCAN, unlike the bulk in these runs. r²SCAN tends to overestimate a metal's moments, so they may be too large or spurious. The methods differ by over half on the largest moment, which is part of their spread.", "r²SCAN": 2.58, "PBEsol": 2.84, "RPBE": 2.12}, {"member": "2.96 nm, of Rh22", "note": "It has moments in r²SCAN, unlike the bulk in these runs. r²SCAN tends to overestimate a metal's moments, so they may be too large or spurious. The methods differ by over half on the largest moment, which is part of their spread.", "r²SCAN": 2.58, "PBEsol": 2.84, "RPBE": 2.11}, {"member": "4.04 nm, of Rh30", "note": "It has moments in r²SCAN, unlike the bulk in these runs. r²SCAN tends to overestimate a metal's moments, so they may be too large or spurious. The methods differ by over half on the largest moment, which is part of their spread.", "r²SCAN": 2.57, "PBEsol": 2.83, "RPBE": 2.1}], "agreement": {"margin": 0.03, "all methods": {"on_each_member's_sign": {"agree": 10, "disagree": 0}, "on_each_pair's_order": {"agree": 16, "disagree": 0, "too_close_to_tell": 29}}, "PBEsol against r²SCAN": {"on_each_member's_sign": {"agree": 10, "disagree": 0}, "on_each_pair's_order": {"agree": 17, "disagree": 0, "too_close_to_tell": 28}, "mean_difference": 0.265, "mean_absolute_difference_as_percent_of_the_mean_size": 10.5, "mean_absolute_difference_in_changes_between_members_as_percent_of_their_mean_size": 16.6}, "RPBE against r²SCAN": {"on_each_member's_sign": {"agree": 10, "disagree": 0}, "on_each_pair's_order": {"agree": 17, "disagree": 0, "too_close_to_tell": 28}, "mean_difference": -0.456, "mean_absolute_difference_as_percent_of_the_mean_size": 18.0, "mean_absolute_difference_in_changes_between_members_as_percent_of_their_mean_size": 16.8}}}]}